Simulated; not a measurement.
{"formula": "YMgSi3", "space_group": "Cmcm", "property": "orbital make-up of the electronic states", "method": {"name": "r²SCAN, with Löwdin's projections of the states", "program": "our DFT code", "known_error": "In our tests on 61 crystals, our DFT code and VASP agreed within 0.05 eV on a centre and 1 point on a share nine times in ten, but another choice of orbitals often changes a share by 10 to 60% of itself, and typically moves a centre by 0.1 eV, or by 0.3 for an early metal's d and 0.7 for a metal's p."}, "notes": ["Our DFT code projects the states on free atoms' orbitals, made orthogonal by Löwdin's method, and our own script averages over energy, so counts and shares are approximate.", "A shell's centre is the mean energy of the middle 80% of its filled states, over all its element's atoms, and its marks are the means around their 10% and 90% points. Its count includes its share of the bonds, so a formally empty shell has one too.", "Energies are from the Fermi level, and states are counted down to −17 eV. A shell may have gaps between its marks, so its centre is a mean and needn't be a level. Weight in a distant band can pull a mark far out, and the centre too.", "Densities of states are of both spins, and are converged to about 5%, except beside narrow peaks and in dips. Those at the Fermi level are averaged over about 0.1 eV, so beside a steep edge they take in its tail.", "The rest of the states lies in shells that aren't named, such as most elements' outer s, or in no orbital, as between the atoms. Most metals' empty p shells aren't projected on, so their neighbours' counts and shares take in part of that weight.", "The d shell of Y is wide enough to take in part of the neighbours' states, so its weight in the filled states and at the Fermi level can be too high."], "structure": {"cell": {"a": 4.089, "b": 24.64, "c": 3.782}, "sites": [["Mg", "4c", 0, 0.2059, 0.25], ["Y", "4c", 0, 0.9267, 0.25], ["Si", "4c", 0, 0.3165, 0.25], ["Si", "4c", 0, 0.5275, 0.25], ["Si", "4c", 0, 0.6246, 0.25]], "relaxed_in": "r²SCAN", "starting_structure": "a guess, made by putting other elements into a known structure and scaling its cell"}, "values": {"filled_shells": {"Y 4d": {"electrons_per_atom": 2.3, "centre_eV": -2.96, "lower_mark_eV": -8.8, "upper_mark_eV": -0.5}, "Si 3p": {"electrons_per_atom": 3.1, "centre_eV": -4.18, "lower_mark_eV": -8.5, "upper_mark_eV": -1.3}}, "states_at_the_fermi_level_per_eV_per_atom": 0.41, "mean_states_per_eV_per_atom_in_ranges_from_the_fermi_level": {"−1.5 to 0 eV": 0.33, "−0.3 to 0 eV": 0.38, "0 to 0.3 eV": 0.4, "0 to 1.5 eV": 0.44}, "shares_at_the_fermi_level_percent": {"Si 3p": 47, "Y 4d": 27, "the rest": 26}, "states_at_the_fermi_level_per_eV_per_atom_of_its_element": {"Y 4d": 0.54, "Si 3p": 0.32}}, "ground_state": {"method": "r²SCAN", "program": "our DFT code", "energy_above_hull_meV_per_atom": 122, "magnetic_order": "none"}, "notes_on_the_results": {"notes": ["Within 1.5 eV of the Fermi level the density of states, per eV and atom and averaged over about 0.1 eV, is highest (0.61) at the upper end of that range. Within 1.5 eV of the Fermi level it is lowest (0.26) at −0.60 eV."]}, "run_times": {"this_property": ["Our DFT code, r²SCAN single point with density of states (10 atoms, 9×9×9 k-mesh, 4,352-point k-mesh for the density of states): 35 s on 16 vCPUs (Intel Xeon)."]}}